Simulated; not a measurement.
{"formula": "GdO2", "space_group": "C2/m", "property": "magnetic ground state among collinear orders", "method": {"name": "r²SCAN", "program": "dft", "known_error": "On compounds whose moments are Gd's in our tests, it told rightly whether a magnet has a net moment or is an antiferromagnet in 74 of 88, and gave a net moment to 14 of the 68 antiferromagnets."}, "notes": ["The moments are spins alone, and a site's is that within a sphere whose radius is about 0.4 of its atom's shortest bond.", "The gap in r²SCAN is typically 20 to 30% too narrow, by our tests."], "caution": "Some of these results are doubtful; see the notes after them.", "values": {"magnetic_order": "antiferromagnetic", "kind_of_order_is_decided_in_this_method": true, "net_moment_μB_per_formula_unit": 0.0, "site_moments_μB": {"Gd": [6.85, -6.85]}, "list_of_orders": [{"order": "the ground state's order (spins opposed in all of the Gd–Gd pairs at 3.63 Å, all at 3.66 Å, none at 3.90 Å, all at 3.92 Å and all at 4.89 Å)", "energy_meV_per_magnetic_atom": -3.2}, {"order": "spins opposed in none of the Gd–Gd pairs at 3.63 Å, all at 3.66 Å, none at 3.90 Å, all at 3.92 Å and none at 4.89 Å", "energy_meV_per_magnetic_atom": -2.8}, {"order": "spins opposed in none of the Gd–Gd pairs at 3.63 Å, all at 3.66 Å, none at 3.90 Å, none at 3.92 Å and all at 4.89 Å", "energy_meV_per_magnetic_atom": -2.8}, {"order": "spins opposed in all of the Gd–Gd pairs at 3.63 Å, all at 3.66 Å, none at 3.90 Å, none at 3.92 Å and none at 4.89 Å", "energy_meV_per_magnetic_atom": -2.6}, {"order": "parallel spins", "energy_meV_per_magnetic_atom": 0}]}, "structure": {"cell": {"a": 6.587, "b": 3.901, "c": 6.342, "beta": 97.87}, "sites": [["Gd", "4i", 0.1968, 0, 0.2301], ["O", "4i", 0.1508, 0, 0.8576], ["O", "4i", 0.4182, 0, 0.5698]], "relaxed_in": "r²SCAN", "starting_structure": "a guess, made by putting other elements into another crystal's structure, and relaxing or resizing it with learned potentials"}, "ground_state": {"method": "r²SCAN", "program": "dft", "energy_above_hull_meV_per_atom": 0}, "notes_on_the_results": {"notes": ["By their coarse meshes of k-points, the list's energies can be several meV off.", "Spins are opposed in all of the Gd–Gd pairs at 3.63 Å and in all at 3.66 Å. The spins form alternating (001) layers, 2.9 to 3.4 Å apart. The pairs that O bridges at over 140° are Gd–O–Gd at 4.89 Å (147°), all opposed.", "This is the lowest state found from 12 collinear starts. The list's distances and energies, per Gd, are from rougher runs with fewer k-points, on the structure relaxed from parallel spins. With the full k-points, and relaxed only where that promised a gain, this state lies 3.2 meV per Gd below parallel spins. The list leaves out further states, from −2.6 up."]}}